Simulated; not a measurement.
{"formula": "Sr2SnTe4", "space_group": "Ama2", "property": "effective masses", "method": {"name": "r²SCAN+rVV10 without spin–orbit coupling or phonons, as the bare bands' conductivity masses, averaged over each edge's carriers at 300 K", "program": "The DFT code and BoltzTraP2 26.3.1", "known_error": "In our tests against HSE06 with spin–orbit coupling, r²SCAN's mean masses were 8% off for the electrons of 12 semiconductors and 13% off for the holes of nine, which were mostly too light."}, "notes": ["A carrier's mass is the harmonic mean over directions.", "The distance to the next band is the least at one k-point, among the states within 0.1 eV of the edge.", "Spin–orbit coupling on its heavy atoms can change the masses markedly.", "Coordinates of k are in the reciprocal axes of the conventional cell.", "The remaining notes are on the crystal's structure and ground state.", "Without spin–orbit coupling, a narrow gap in r²SCAN+rVV10 of a compound of Sb, Te, Hg or Tl can be too wide as well as too narrow.", "With spin–orbit coupling a gap in r²SCAN+rVV10 is usually too narrow, so it needn't be nearer the real one than the gap without."], "caution": "Some of these results are doubtful; see the notes after them.", "values": {"electron_mass_mₑ": 0.33, "electron_masses_by_direction_mₑ": {"along c": 0.28, "along a": 0.34, "along b": 0.42}, "electron_density_of_states_mass_mₑ": 0.32, "effective_density_of_conduction_states_at_300_K_per_cm3": 4.6e+18, "conduction_bottom_at": "zone-boundary point k = (0, 1, 0)", "distance_to_the_next_conduction_band_eV": 0.71, "hole_mass_mₑ": 1.1, "hole_masses_by_direction_mₑ": {"along b": 0.85, "along a": 0.9, "along c": 2.6}, "hole_density_of_states_mass_mₑ": 2.7, "effective_density_of_valence_states_at_300_K_per_cm3": 1.1e+20, "valence_top_at": "near k = (0.33, 0, 0)", "distance_to_the_next_valence_band_eV": 0.0}, "structure": {"cell": {"a": 11.284, "b": 11.349, "c": 8.068}, "sites": [["Sr", "4a", 0, 0, 0], ["Sr", "4b", 0.25, 0.2034, 0.4517], ["Sn", "4b", 0.25, 0.2764, 0.9721], ["Te", "4b", 0.25, 0.0628, 0.8021], ["Te", "4b", 0.25, 0.4452, 0.7276], ["Te", "8c", 0.0482, 0.2786, 0.1645]], "relaxed_in": "r²SCAN+rVV10", "starting_structure": "a guess, made by putting other elements into another crystal's structure, and relaxing or resizing it with learned potentials"}, "ground_state": {"method": "r²SCAN+rVV10", "program": "dft", "energy_above_hull_meV_per_atom": 48, "magnetic_order": "none"}, "notes_on_the_results": {"notes": ["With spin–orbit coupling the valence top is at Γ, so the holes' masses may differ from these."]}, "run_times": {"this_property": ["r²SCAN+rVV10 single point with band energies, 6 runs (14 atoms, 18 k-points): from 13 s (bands at 26 k-points) to 62 s (bands at 320 k-points) on 16 vCPUs (AMD EPYC), summing to 4.1 min.", "r²SCAN+rVV10 single point with band energies (14 atoms, 18 k-points, bands at 1 k-point): 20 s on 4 vCPUs (AMD EPYC).", "BoltzTraP2, band interpolation and Boltzmann transport (14 atoms, 6 bands, 642 irreducible k-points): 11 s on 4 vCPUs (Intel Xeon).", "Together these used 68 vCPU-minutes."]}}